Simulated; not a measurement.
{"property": "structure and energy of a dislocation's core", "host": "ZnSe", "host_structure": "zinc-blende", "dislocation": "Frank partial of vacancy type", "burgers_vector": "1/3⟨111⟩, 3.27 Å long", "line": "⟨110⟩", "fault_plane": "{111}", "form": "Zn core: a bonding that a classical potential proposed, split or spread over 7 Å; Se core: a bonding that a classical potential proposed", "series": "The Frank partial of vacancy type by host and by form, and the dislocations of ZnSe.", "cell": "A periodic cell of 308 atoms, 8.0 Å long along the line, has two straight dislocations of opposite sign, joined by a ribbon of intrinsic stacking fault. Each lies 17 Å from the nearest other, and the cell was strained to cancel its mean stress, except along the line. The two cores are chemically unlike, and can carry opposite charges, which shifts each one's electrostatic potential.", "method": "Plane-wave PAW DFT, at 0 K, with no vibrations or spin–orbit coupling. Every run has a cutoff of 330 eV (the middle of its fade, and below the program's default for many elements), with the DFT code's larger frozen core for Se, and Gaussian smearing of 0.01 eV. r²SCAN relaxed the structures, at its own lattice. The values in HSE06 and a dielectric-dependent r²SCAN hybrid (15.6% exact exchange, which is 1/ε∞ in r²SCAN) are single points on those. Each supercell's energy follows the DFT code's search for lower electronic states, magnetic ones included. Forces are under 0.005 eV/Å on a 1×1×2 k-mesh that is shifted by a quarter step. The final energies and bands are on Γ-centred meshes, of 1×1×6 in r²SCAN, and 1×1×4 in HSE06 and the dielectric-dependent r²SCAN hybrid.", "search": "Classical potentials, fitted to other crystals of this sort or to this one, relaxed 7346 starts from elasticity, some after heating. DFT relaxed 3 of their low or well-known forms. The learned potential PET-MAD then relaxed 480 random leaps from the lowest, and DFT relaxed 4 of its other forms. Any that then split widely, glided or reacted with its partner is left out, though it may be lower. Only neutral, stoichiometric cells of this period were tried.", "definition": "Energies are for each Å of one dislocation, as the mean of the two. The excess is over the same atoms in the perfect crystal, and depends on this cell. The core's energy is that less the array's anisotropic elastic energy and the fault's, such that a lone dipole of width d along x has 2 E_core + 2 K ln(d/b) + γd. So it depends on the choice of b as the core's radius. The excess volume is the cell's over the crystal's for the same atoms, at the crystal's length along the line. It includes the change that would cancel the relaxation's leftover stress, by linear elasticity. Forms are compared by the core's energy, with r²SCAN's elastic and fault energies in every method.", "known_errors": "This kind of calculation missed its check against measurements. Only 4 of 11 HSE06 level depths were within a factor of 1.5 (median error 61%), and those of partials in CdTe, ZnSe and GaN, which charge each other in these cells, were 680–850% too deep. r²SCAN matched 9 of 11 imaged forms, no better than guessing, missing AlN's edge and GaN's mixed core. Two spacings in CdTe were 1% and 11% too wide. Energies and bond lengths are unchecked. For the lowest forms of 12 partials and Lomer dislocations, a cell with 1.8 times the atoms changed the core's energy by 0.005 eV/Å (2%) on average, and the array's HSE06 gap by 0.05 eV (5%). Split and metallic cores can change several times as much. In 19 random cases, twice as many leaps from another seed found a lower form twice, by up to 0.015 eV/Å (4%), and once missed the first search's, by 0.07 eV/Å (12%). In 58 tests of r²SCAN, PBEsol and RPBE on small cells, these settings gave forces within 0.5% of those at 600 eV with the default cores.", "doubts": ["Some of these results are doubtful; see the notes after them."], "excess_energy_eV_per_ang": {"r²SCAN": 0.886, "HSE06": 0.884, "dielectric-dependent r²SCAN hybrid": 0.923}, "agreement": "They span 0.039 eV/Å, or 4% of their mean size.", "in_r²SCAN": {"core_energy_eV_per_ang": 0.758, "elastic_energy_eV_per_ang": 0.116, "prefactor_K_eV_per_ang": 0.24, "fault_energy_mJ_per_m2": 19, "excess_volume_ang3_per_ang": 3.2, "crystal": {"lattice_ang": {"a": 5.667}, "stiffness_GPa": {"C11": 90, "C12": 53, "C44": 41}}}, "forms": {"energy_over_r²SCAN's_lowest_form_eV_per_ang": {"Zn core: a bonding that the learned potential proposed, split or spread over 9 Å; Se core: a bonding that the learned potential proposed, split or spread over 11 Å": {"r²SCAN": 0.0, "HSE06": 0.0, "dielectric-dependent r²SCAN hybrid": 0.0}, "Zn core: a bonding that a classical potential proposed, split or spread over 7 Å; Se core: a bonding that a classical potential proposed": {"r²SCAN": 0.034, "HSE06": 0.042, "dielectric-dependent r²SCAN hybrid": 0.04}, "another bonding, which relaxed from the start '5/7 ring, with every atom fourfold' (rings as seen along the line)": {"r²SCAN": 0.069, "HSE06": 0.071, "dielectric-dependent r²SCAN hybrid": 0.072}}, "agreement": "No method puts another form more than 0.005 eV/Å below r²SCAN's lowest.", "caution": "Some of these results are doubtful; see the notes after them.", "notes_on_the_results": {"caution": ["The forms' two cores ended from 21 to 25 Å apart along x. The elastic term makes up for that only roughly: one 60° core of Si differed by 0.06 eV/Å (18%) between 17 and 21 Å."]}}, "Kohn_Sham_levels": {"about": "In eV above the perfect crystal's valence edge, as the potential at the atoms farthest from the cores places it, and at the mesh's k-points. They include the shifts from the array's strain and its fault. Where has_gap is false, bands overlap or are partly filled. bands has up to four filled and four empty ones that reach into the gap (in a magnetic cell each is one spin's), each as its lowest and highest level, its filling, and at its end nearest mid-gap its shares within 2.3 bonds of the Zn core and the Se core (where an even spread gives 0.11).", "r²SCAN": {"crystal's_gap": 1.88, "highest_filled_level": 0.67, "lowest_empty_level": 1.0, "has_gap": true, "sum_of_the_moments'_sizes_muB": 1.91}, "HSE06": {"crystal's_gap": 2.42, "highest_filled_level": 0.73, "lowest_empty_level": 1.52, "has_gap": true, "sum_of_the_moments'_sizes_muB": 1.94, "bands": [[0.2, 0.4, 1.0, 0.04, 0.7], [0.27, 0.47, 1.0, 0.01, 0.89], [0.34, 0.73, 1.0, 0.0, 0.92], [0.52, 0.73, 1.0, 0.0, 0.92], [1.52, 2.11, 0.0, 0.7, 0.0], [1.59, 1.66, 0.0, 0.01, 0.86], [2.31, 2.8, 0.0, 0.35, 0.06], [2.33, 2.8, 0.0, 0.37, 0.05]]}, "dielectric-dependent r²SCAN hybrid": {"crystal's_gap": 2.83, "highest_filled_level": 0.74, "lowest_empty_level": 1.9, "has_gap": true, "sum_of_the_moments'_sizes_muB": 1.94}}, "structure_in_r²SCAN": {"about": "z is along the line, and y normal to {111}. The atoms nearest to a core are given as element, x, y and z in Å from its middle, and Löwdin charge in e (less the cell's mean). Atoms count as bonded within 1.2 times the crystal's bond, and like ones that share no unlike neighbour within 1.22 times their covalent radii's sum and 1.4 bonds (1.5 if both lack a neighbour). A core is named after the element of most of its oddly bonded atoms.", "cell_ang": [[21.27, -21.24, -2.01], [20.2, 21.24, 2.02], [0.0, 0.0, 8.01]], "Zn core": {"period_ang": 8.01, "in_8.01_ang_of_line": {"rings_of_3_4_5_or_7_atoms": {"3": 1, "5": 7, "7": 5}, "atoms_without_their_four_usual_neighbours": {"Zn bonded to 2 Se and 2 Zn": 2, "Zn bonded to 3 Se": 1, "Zn bonded to 3 Se and 1 Zn": 2, "Zn bonded to 3 Se and 2 Zn": 1}}, "shortest_and_longest_bonds_ang": {"Zn–Se": [2.37, 2.66], "Zn–Zn": [2.48, 2.69]}, "least_and_greatest_bond_angle_deg": [59, 147], "least_and_greatest_Voronoi_volume_percent_over_the_crystal's": [-10.1, 18.7], "electron's_potential_energy_around_it_over_the_far_atoms'_eV": -0.27, "atoms": ["Zn -0.49 -0.64 8.01 0.97", "Zn -0.30 -1.33 4.00 1.10", "Se 0.91 -1.12 1.97 -1.16", "Se 0.92 -1.13 6.04 -1.15", "Zn -1.37 1.36 1.24 0.86", "Zn -1.37 1.36 6.78 0.86", "Zn 3.20 0.14 5.99 1.14", "Zn 3.20 0.14 2.02 1.14", "Se -2.38 -2.24 8.01 -1.19", "Se -2.49 -2.25 4.01 -1.16", "Se -3.57 0.78 2.03 -1.19", "Se -3.58 0.78 6.00 -1.19", "Se -0.94 3.57 2.03 -1.17", "Se -0.94 3.57 5.99 -1.17", "Zn 0.86 -3.79 1.96 1.14", "Zn 0.86 -3.79 6.04 1.14", "Zn -3.66 -1.62 1.95 1.16", "Zn -3.66 -1.62 6.06 1.16", "Se 3.29 2.68 6.00 -1.14", "Se 3.29 2.68 2.01 -1.14", "Zn 1.38 4.13 5.35 0.96", "Zn 1.38 4.13 2.66 0.96", "Se 4.33 -0.71 8.01 -1.14", "Se 4.35 -0.73 4.00 -1.14"]}, "Se core": {"period_ang": 8.01, "in_8.01_ang_of_line": {"rings_of_3_4_5_or_7_atoms": {"5": 2, "7": 1}, "atoms_without_their_four_usual_neighbours": {"Se bonded to 1 Se and 2 Zn": 2, "Se bonded to 3 Zn": 4}}, "shortest_and_longest_bonds_ang": {"Zn–Se": [2.37, 2.74], "Se–Se": [2.42, 2.42]}, "least_and_greatest_bond_angle_deg": [83, 136], "least_and_greatest_Voronoi_volume_percent_over_the_crystal's": [-5.6, 22.3], "electron's_potential_energy_around_it_over_the_far_atoms'_eV": 0.25, "atoms": ["Se 1.42 0.24 1.04 -0.49", "Se 1.51 0.19 3.46 -0.59", "Se 0.62 2.23 6.08 -1.08", "Zn 1.17 -2.14 0.26 1.14", "Zn 1.26 -2.18 4.04 1.15", "Se -1.02 -2.44 7.40 -1.11", "Se -1.03 -2.51 3.41 -1.15", "Zn -0.69 2.70 4.14 1.14", "Se 0.41 2.91 1.98 -0.84", "Zn -0.79 2.94 7.88 1.15", "Se -2.84 1.42 4.03 -1.13", "Se -2.84 1.46 0.01 -1.13", "Zn -2.97 -1.25 4.08 1.14", "Zn -2.99 -1.24 0.07 1.14", "Se 2.35 -2.87 6.11 -1.14", "Zn 3.72 0.79 0.23 1.15", "Zn 3.81 0.78 3.98 1.16", "Se 2.46 -3.10 2.07 -1.14", "Zn 2.52 3.74 6.03 1.15", "Zn -4.02 2.26 2.02 1.14", "Zn -4.04 2.24 6.02 1.14"]}}, "notes_on_the_results": {"doubts": ["A core is split or spread over 7 Å, so its parts lie nearer to the other dislocation than its middle does, and its energy depends on this cell more than a compact one's."]}, "run_times": ["r²SCAN relaxations of a clean dipole's atoms and cell, in the DFT code, 3 runs (308 to 312 atoms): 57 to 251 s each on one H200.", "r²SCAN single point of a clean dipole, with a search for lower electronic states, in the DFT code (308 atoms): 56 s on one H200.", "HSE06 single point of a clean dipole, with a search for lower electronic states, in the DFT code (308 atoms): 72 s on one H200.", "dielectric-dependent r²SCAN hybrid single point of a clean dipole, with a search for lower electronic states, in the DFT code (308 atoms): 109 s on one H100.", "r²SCAN relaxations of the stacking fault alone, in the DFT code (12 atoms): 66 s on 8 vCPUs (AMD EPYC).", "a search for other forms of the cores, with the learned potential PET-MAD, 3 runs (308 to 312 atoms): 463 to 620 s each on 16 vCPUs (AMD EPYC, Intel Xeon).", "r²SCAN single point of the perfect supercell, with a search for lower electronic states, in the DFT code (336 atoms): 27 s on one H200.", "HSE06 single point of the perfect supercell, with a search for lower electronic states, in the DFT code (336 atoms): 37 s on one H200.", "dielectric-dependent r²SCAN hybrid single point of the perfect supercell, with a search for lower electronic states, in the DFT code (336 atoms): 52 s on one H200.", "r²SCAN relaxations of a clean dipole's atoms and cell, in the DFT code, 2 runs (312 atoms): 48 to 75 s each on one H100."]}